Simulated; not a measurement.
{"subject": "Diffusion of F along the Σ5 (210)[001] symmetric tilt boundary of W (bcc)", "series": ["Solutes and the host's own atoms diffusing along the Σ5 (210)[001] symmetric tilt boundary of W (bcc), in which the moving element changes", "Diffusion of F along grain boundaries of W (bcc), in which the boundary changes", "Diffusion of F along the Σ5 (210)[001] symmetric tilt boundary of metals, in which the host changes"], "method": "Plane-wave PAW r²SCAN, at a cutoff of 570 eV, with no spin–orbit coupling, zero-point energy, tunnelling or entropy. The periodic cell has 146 sites and one defect, 7.1 Å from its images. Its size is fixed, as are the atoms at its second boundary, 13.2 Å away. The perfect crystal's cell has 128 sites, and meshes that are about as dense. A learned potential proposed the defect's forms and the hops between them, some of several atoms at once, within about 4.5 Å of the boundary. An optimiser of ours then relaxed on r²SCAN's forces the forms that might be lowest, and the forms and saddles of the lowest routes, aiming at 0.03 eV/Å, on 4 k-points and with a Gaussian smearing of 0.25 eV. Those runs had no spin. Hops in which atoms pass from site to site in a ring round the cell were left out. Each relaxed hop was traced from end to end, in steps that move no atom by more than about 1 Å, so a short one may have no points but its ends and its top. No frequencies were calculated. Each energy is a single point on 24 k-points, with a search for lower electronic states, extrapolated from a smearing of 0.15 eV. There the program solves a few k-points and interpolates to the rest, and the search's trials take a coarser mesh. The other methods are such single points on r²SCAN's deciding structures, on 24 k-points, scaled to their own volume of W: PBEsol (510 eV, lengths × 0.9952) and RPBE (510 eV, lengths × 1.0091). Lengths, charges and moments are r²SCAN's. A route is a chain of hops that carries F on without end, at least partly along the named direction, and its migration barrier is its highest point over that defect's lowest form. A guest and its vacancy or extra atom travel together, within about half the cell's width, so routes on which they part are left out. Each activation energy counts from the lowest state in its own cell, so where the boundary binds the mover it can have a higher one than the crystal and still carry more. An activation energy adds the cost of forming that defect from the lowest state of F in the same cell, with the host's atoms taken from or given to the perfect crystal.", "known_errors": "In random cases without a gap, a second search, twice as hard and on another potential, changed the easiest direction's value by 0.03 eV on average (2% of the mean value), and by over 0.1 eV in 4 of 32, and the other direction's by 0.02 eV on average (1% of the mean value), and by over 0.1 eV in 3 of 32. In tests, mostly of metals' grain boundaries, a new search in a cell of about twice the area changed the easiest direction's value by 0.15 eV on average (8% of the mean value), and by over 0.1 eV in 7 of 12, and the other direction's by 0.13 eV on average (6% of the mean value), and by over 0.1 eV in 3 of 11. One ordered boundary or interface at 0 K isn't a real one, which is more disordered and has many routes.", "lab_check": "This sort missed its lab check, of activation energies in metals. Differences between guests in one metal were off by 0.41 eV, or 148% of their measured size. Differences between metals' self-diffusion were off by 0.50 eV, or 54% of their measured size. Most guests' measurements are of the triple product, which includes segregation, and were compared with the route's top over the guest in the perfect crystal. The median of three of our higher-energy boundaries stood for a polycrystal. Each was taken in its easiest direction, though a real polycrystal needs the harder ones too.", "clean_boundary": {"method": "r²SCAN", "crystal": "bcc", "sigma": 5, "disorientation_deg": 36.87, "energy_J_m2": 2.856, "excess_volume_A": 0.3, "work_of_separation_J_m2": 5.21, "roomiest_hole_radius_A": 2.09, "roomiest_hole_radius_in_the_bulk_A": 1.77, "repeat_in_coincidence_cells": 4, "found_by": "A search of 7,752 trials on interatomic potentials, ranked by the learned PET-MAD, varied the grains' slide, the boundary's number of atoms and its repeat, at the crystal's composition. r²SCAN relaxed the lowest candidates, and this is the lowest of those that ended soundly, or the simplest that ties with it. Another form lies within 3% of its energy."}, "in_the_perfect_crystal": [{"defect": "F on a site", "searched": {"PET-MAD": {"starts": 5, "forms": 2}, "r²SCAN": {"forms": 1}}, "forms": [{"form": "A", "F": {"neighbours_A": {"W": [2.19, 2.33, 2.34, 2.34, 2.35]}, "next_atom_beyond_those_A": 3.35, "Voronoi_volume_A3": 14.9, "from_the_nearest_W_site_A": 1.06, "Bader_charge_e": -0.79}, "over_the_lowest_form_eV": {"r²SCAN": 0.0}}], "lowest_form_over_the_lowest_state_of_F_here_eV": {"r²SCAN": 0.0, "PBEsol": 0.0, "RPBE": 0.0}}, {"defect": "F in place of W, with one W vacancy", "not_calculated": "The learned potential put this defect's forms, and any routes that it found, over 1 eV above another's."}, {"defect": "F as an interstitial", "searched": {"PET-MAD": {"starts": 22, "forms": 2, "paths": 70}, "r²SCAN": {"forms": 1, "paths": 5, "further_tops_looked_at": 5}}, "forms": [{"form": "A", "F": {"neighbours_A": {"W": [2.01, 2.01, 2.02, 2.02]}, "next_atom_beyond_those_A": 2.9, "Voronoi_volume_A3": 10.8, "Bader_charge_e": -0.84}, "over_the_lowest_form_eV": {"r²SCAN": 0.0}}], "lowest_form_over_the_lowest_state_of_F_here_eV": {"r²SCAN": 0.59, "PBEsol": 0.68, "RPBE": 0.81}, "main_hops": [{"hop": 1, "between_forms": ["A", "A"], "atoms_that_move_A": [["F", 1.12]], "F_at_the_top": {"neighbours_A": {"W": [1.97, 1.97, 2.04, 2.37, 2.37]}, "next_atom_beyond_those_A": 2.8, "Voronoi_volume_A3": 10.9, "Bader_charge_e": -0.85}, "top_over_its_two_ends_eV": {"r²SCAN": [0.37, 0.37]}, "top_over_the_lowest_form_eV": {"r²SCAN": 0.37}}], "lowest_route_in_any_direction": {"hops_in_a_repeat": 4, "repeat_A": 3.17, "highest_hop": 1, "migration_barrier_eV": {"r²SCAN": 0.37, "PBEsol": 0.36, "RPBE": 0.33}}}], "at_the_boundary": [{"defect": "F on a site", "searched": {"PET-MAD": {"starts": 41, "forms": 27}, "r²SCAN": {"forms": 4}}, "forms": [{"form": "A", "F": {"height_A": 0.41, "neighbours_A": {"W": [2.19, 2.23, 2.23]}, "next_atom_beyond_those_A": 2.66, "Voronoi_volume_A3": 15.5, "from_the_nearest_W_site_A": 0.75, "Bader_charge_e": -0.81}, "over_the_lowest_form_eV": {"r²SCAN": 0.0}}], "lowest_form_over_the_lowest_state_of_F_here_eV": {"r²SCAN": 0.0, "PBEsol": 0.0, "RPBE": 0.0}}, {"defect": "F in place of W, with one W vacancy", "not_calculated": "The learned potential put this defect's forms, and any routes that it found, over 1 eV above another's."}, {"defect": "F as an interstitial", "searched": {"PET-MAD": {"starts": 224, "forms": 113, "paths": 582}, "r²SCAN": {"forms": 19, "paths": 14, "further_tops_looked_at": 17}}, "forms": [{"form": "A", "F": {"height_A": 0.46, "neighbours_A": {"W": [2.2, 2.23, 2.27, 2.29, 2.37]}, "next_atom_beyond_those_A": 3.1, "Voronoi_volume_A3": 13.6, "Bader_charge_e": -0.83}, "over_the_lowest_form_eV": {"r²SCAN": 0.0}}, {"form": "B", "F": {"height_A": 0.46, "neighbours_A": {"W": [2.19, 2.22, 2.28, 2.29, 2.37]}, "next_atom_beyond_those_A": 3.08, "Voronoi_volume_A3": 13.6, "Bader_charge_e": -0.83}, "over_the_lowest_form_eV": {"r²SCAN": 0.02}}, {"form": "C", "F": {"height_A": 0.47, "neighbours_A": {"W": [2.2, 2.22, 2.28, 2.29, 2.37]}, "next_atom_beyond_those_A": 3.07, "Voronoi_volume_A3": 13.6, "Bader_charge_e": -0.83}, "over_the_lowest_form_eV": {"r²SCAN": 0.02}}, {"form": "D", "F": {"height_A": 0.25, "neighbours_A": {"W": [2.15, 2.2, 2.23, 2.27]}, "next_atom_beyond_those_A": 2.65, "Voronoi_volume_A3": 13.7, "Bader_charge_e": -0.83}, "over_the_lowest_form_eV": {"r²SCAN": 0.06}}, {"form": "E", "F": {"height_A": 0.39, "neighbours_A": {"W": [2.16, 2.18, 2.18, 2.2]}, "next_atom_beyond_those_A": 2.89, "Voronoi_volume_A3": 13.4, "Bader_charge_e": -0.83}, "over_the_lowest_form_eV": {"r²SCAN": 0.09}}, {"form": "F", "F": {"height_A": 0.42, "neighbours_A": {"W": [2.14, 2.17, 2.18, 2.2]}, "next_atom_beyond_those_A": 2.91, "Voronoi_volume_A3": 13.3, "Bader_charge_e": -0.83}, "over_the_lowest_form_eV": {"r²SCAN": 0.11}}, {"form": "G", "F": {"height_A": 0.43, "neighbours_A": {"W": [2.13, 2.17, 2.18, 2.2]}, "next_atom_beyond_those_A": 2.94, "Voronoi_volume_A3": 13.3, "Bader_charge_e": -0.83}, "over_the_lowest_form_eV": {"r²SCAN": 0.12}}, {"form": "H", "F": {"height_A": 0.8, "neighbours_A": {"W": [2.12, 2.14, 2.15, 2.35, 2.37]}, "next_atom_beyond_those_A": 3.38, "Voronoi_volume_A3": 13.6, "Bader_charge_e": -0.83}, "over_the_lowest_form_eV": {"r²SCAN": 0.34}}, {"form": "I", "F": {"height_A": 0.57, "neighbours_A": {"W": [2.04, 2.08, 2.24, 2.25]}, "next_atom_beyond_those_A": 2.91, "Voronoi_volume_A3": 13.8, "Bader_charge_e": -0.83}, "host_atoms_well_off_their_sites": 5, "over_the_lowest_form_eV": {"r²SCAN": 0.43}}, {"form": "J", "F": {"height_A": 0.01, "neighbours_A": {"W": [2.09, 2.12, 2.27, 2.34]}, "next_atom_beyond_those_A": 2.86, "Voronoi_volume_A3": 13.8, "Bader_charge_e": -0.83}, "over_the_lowest_form_eV": {"r²SCAN": 0.46}}, {"form": "K", "F": {"height_A": 1.52, "neighbours_A": {"W": [2.12, 2.18, 2.19, 2.32, 2.33, 2.62, 2.63]}, "next_atom_beyond_those_A": 3.0, "Voronoi_volume_A3": 11.3, "Bader_charge_e": -0.83}, "over_the_lowest_form_eV": {"r²SCAN": 1.42}}, {"form": "L", "F": {"height_A": 0.49, "neighbours_A": {"W": [2.07, 2.16, 2.17, 2.19, 2.19]}, "next_atom_beyond_those_A": 2.72, "Voronoi_volume_A3": 11.1, "Bader_charge_e": -0.83}, "over_the_lowest_form_eV": {"r²SCAN": 1.64}}], "lowest_form_over_the_lowest_state_of_F_here_eV": {"r²SCAN": 0.19, "PBEsol": 0.2, "RPBE": 0.3}, "main_hops": [{"hop": 1, "between_forms": ["C", "I"], "atoms_that_move_A": [["F", 1.37]], "F_at_the_top": {"height_A": 0.47, "neighbours_A": {"W": [2.05, 2.08, 2.26, 2.42]}, "next_atom_beyond_those_A": 2.69, "Voronoi_volume_A3": 13.8, "Bader_charge_e": -0.83}, "top_over_its_two_ends_eV": {"r²SCAN": [0.41, 0.0]}, "top_over_the_lowest_form_eV": {"r²SCAN": 0.43}}, {"hop": 2, "between_forms": ["G", "J"], "atoms_that_move_A": [["F", 1.31]], "F_at_the_top": {"height_A": 0.22, "neighbours_A": {"W": [2.1, 2.2, 2.26, 2.45, 2.54]}, "next_atom_beyond_those_A": 2.82, "Voronoi_volume_A3": 13.6, "Bader_charge_e": -0.84}, "top_over_its_two_ends_eV": {"r²SCAN": [0.39, 0.05]}, "top_over_the_lowest_form_eV": {"r²SCAN": 0.52}}, {"hop": 3, "between_forms": ["I", "B"], "atoms_that_move_A": [["W", 1.48], ["F", 1.34], ["W", 1.3], ["W", 1.27], ["W", 1.22], ["W", 1.13]], "F_at_the_top": {"height_A": 0.18, "neighbours_A": {"W": [2.11, 2.28, 2.29, 2.29, 2.46]}, "next_atom_beyond_those_A": 2.82, "Voronoi_volume_A3": 13.5, "Bader_charge_e": -0.84}, "top_over_its_two_ends_eV": {"r²SCAN": [0.16, 0.57]}, "top_over_the_lowest_form_eV": {"r²SCAN": 0.59}}, {"hop": 4, "between_forms": ["F", "E"], "atoms_that_move_A": [["F", 1.8], ["W", 0.8], ["W", 0.8]], "F_at_the_top": {"height_A": 0.05, "neighbours_A": {"W": [2.08, 2.1, 2.18, 2.3]}, "next_atom_beyond_those_A": 2.95, "Voronoi_volume_A3": 13.3, "Bader_charge_e": -0.83}, "top_over_its_two_ends_eV": {"r²SCAN": [0.51, 0.53]}, "top_over_the_lowest_form_eV": {"r²SCAN": 0.62}}, {"hop": 5, "between_forms": ["F", "E"], "atoms_that_move_A": [["F", 3.21]], "F_at_the_top": {"height_A": 0.07, "neighbours_A": {"W": [2.09, 2.1, 2.17, 2.33]}, "next_atom_beyond_those_A": 2.91, "Voronoi_volume_A3": 13.4, "Bader_charge_e": -0.83}, "top_over_its_two_ends_eV": {"r²SCAN": [0.51, 0.53]}, "top_over_the_lowest_form_eV": {"r²SCAN": 0.62}}, {"hop": 6, "between_forms": ["K", "H"], "atoms_that_move_A": [["F", 1.43]], "F_at_the_top": {"height_A": 1.4, "neighbours_A": {"W": [2.14, 2.14, 2.22, 2.23, 2.4]}, "next_atom_beyond_those_A": 2.68, "Voronoi_volume_A3": 11.6, "Bader_charge_e": -0.83}, "top_over_its_two_ends_eV": {"r²SCAN": [0.2, 1.27]}, "top_over_the_lowest_form_eV": {"r²SCAN": 1.61}}, {"hop": 7, "between_forms": ["L", "K"], "atoms_that_move_A": [["F", 1.26]], "F_at_the_top": {"height_A": 1.03, "neighbours_A": {"W": [2.15, 2.15, 2.18, 2.35, 2.37, 2.4, 2.74, 2.75]}, "next_atom_beyond_those_A": 3.47, "Voronoi_volume_A3": 11.1, "Bader_charge_e": -0.83}, "top_over_its_two_ends_eV": {"r²SCAN": [0.09, 0.31]}, "top_over_the_lowest_form_eV": {"r²SCAN": 1.73}}, {"hop": 8, "between_forms": ["L", "G"], "atoms_that_move_A": [["F", 3.28]], "F_at_the_top": {"height_A": 1.07, "neighbours_A": {"W": [1.98, 1.99, 2.16, 2.19]}, "next_atom_beyond_those_A": 2.79, "Voronoi_volume_A3": 11.8, "Bader_charge_e": -0.84}, "top_over_its_two_ends_eV": {"r²SCAN": [0.46, 1.98]}, "top_over_the_lowest_form_eV": {"r²SCAN": 2.1}}], "lowest_route_along_[001]": {"hops_in_a_repeat": 12, "repeat_A": {"[001]": 12.68, "[1-20]": 0.0}, "highest_hop": 5, "migration_barrier_eV": {"r²SCAN": 0.62, "PBEsol": 0.58, "RPBE": 0.54}}, "lowest_route_along_[1-20]": {"hops_in_a_repeat": 5, "repeat_A": {"[001]": 0.0, "[1-20]": 7.09}, "highest_hop": 8, "migration_barrier_eV": {"r²SCAN": 2.1, "PBEsol": 2.06, "RPBE": 2.0}}}], "result": {"in the perfect crystal": {"carried_in_r²SCAN_by": "F as an interstitial", "activation_energy_eV": {"r²SCAN": 0.96, "PBEsol": 1.04, "RPBE": 1.14}}, "along [001]": {"carried_in_r²SCAN_by": "F as an interstitial", "activation_energy_eV": {"r²SCAN": 0.81, "PBEsol": 0.78, "RPBE": 0.85}}, "along [1-20]": {"carried_in_r²SCAN_by": "F as an interstitial", "activation_energy_eV": {"r²SCAN": 2.29, "PBEsol": 2.26, "RPBE": 2.3}}, "segregation_energy_eV_negative_if_bound": {"r²SCAN": -3.45, "PBEsol": -3.17, "RPBE": -3.14}, "easiest_top_over_the_lowest_state_in_the_perfect_crystal_eV": {"r²SCAN": -2.64, "PBEsol": -2.39, "RPBE": -2.29}, "easiest_direction_less_the_perfect_crystal_eV": {"r²SCAN": -0.15, "PBEsol": -0.26, "RPBE": -0.29}, "agreement": "The methods agree on the sign. In r²SCAN, PBEsol and RPBE the activation energy is lower along the boundary. They span 0.14 eV, or 48% of the largest.", "with_the_segregation_energy_counted": {"about": "That difference plus the segregation energy is the change in the activation energy of the flux of F, while it's dilute and in equilibrium with the perfect crystal. A strongly bound one soon fills its sites, and then gains less.", "easiest_direction_less_the_perfect_crystal_eV": {"r²SCAN": -3.59, "PBEsol": -3.43, "RPBE": -3.43}, "agreement": "The methods agree on the sign. In r²SCAN, PBEsol and RPBE that flux has a lower activation energy along the boundary. They span 0.16 eV, or 4% of the largest."}, "log10_rates": {"about": "The common logarithm of (kT/h) exp(−E/kT), per second, with that activation energy as E. The prefactor is assumed, and entropies and correlation are left out, so it may be off by a few powers of ten.", "at_100_C": {"easiest direction": {"r²SCAN": 2.0, "PBEsol": 2.4, "RPBE": 1.4, "spread": 1.0}, "perfect crystal": {"r²SCAN": -0.1, "PBEsol": -1.2, "RPBE": -2.5, "spread": 2.4}}, "at_400_C": {"easiest direction": {"r²SCAN": 7.1, "PBEsol": 7.3, "RPBE": 6.8, "spread": 0.5}, "perfect crystal": {"r²SCAN": 6.0, "PBEsol": 5.4, "RPBE": 4.6, "spread": 1.4}}}}, "structures": {"of": "F as an interstitial, at the boundary, relaxed in r²SCAN", "cell_A": [[12.676, 0.0, 0.0], [0.0, 7.0861, 0.0], [0.0, 0.0, 26.4684]], "boundary_at_z_A": 13.23, "symbols": "W W W W W W W W W W W W W W W W W W W W W W W W W W W W W W W W W W W W W W W W W W W W W W W W W W W W W W W W W W W W W W W W W W W W W W W W W W W W W W W W W W W W W W W W W W W W W W W W W W W W W W W W W W W W W W W W W W W W W W W W W W W W W W W W W W W W W W W W W W W W W W W W W W F", "lowest_form_A": [[3.17, 1.64, 0.0], [10.77, 1.75, 0.14], [0.67, 1.76, 0.32], [5.54, 4.14, 1.03], [8.75, 4.18, 1.05], [2.37, 4.17, 1.06], [11.91, 4.21, 1.06], [7.13, 6.47, 1.43], [4.02, 6.43, 1.46], [10.3, 6.39, 1.52], [0.83, 6.36, 1.56], [5.5, 6.36, 24.9], [8.72, 6.39, 24.95], [2.32, 6.43, 25.01], [11.88, 6.47, 25.04], [7.11, 4.21, 25.4], [3.97, 4.17, 25.41], [10.26, 4.18, 25.42], [0.79, 4.14, 25.44], [5.67, 1.76, 26.15], [8.24, 1.75, 26.32], [5.56, 1.45, 2.29], [8.79, 1.42, 2.39], [2.38, 1.4, 2.48], [11.9, 1.38, 2.52], [7.16, 3.56, 3.09], [3.96, 3.55, 3.1], [10.34, 3.55, 3.12], [0.8, 3.54, 3.14], [5.57, 5.71, 3.7], [8.74, 5.7, 3.73], [2.4, 5.69, 3.76], [11.9, 5.69, 3.78], [7.15, 0.72, 4.45], [3.99, 0.71, 4.47], [10.32, 0.71, 4.51], [0.81, 0.71, 4.53], [5.57, 2.85, 5.17], [8.74, 2.85, 5.2], [2.39, 2.85, 5.23], [11.9, 2.85, 5.26], [7.15, 4.98, 5.86], [3.98, 4.98, 5.87], [10.32, 4.99, 5.9], [0.81, 4.98, 5.91], [5.57, 0.02, 6.56], [8.73, 0.02, 6.59], [2.4, 7.1, 6.61], [11.9, 7.1, 6.65], [7.15, 2.14, 7.3], [3.98, 2.14, 7.31], [10.32, 2.14, 7.34], [0.81, 2.14, 7.35], [5.56, 4.27, 7.95], [8.73, 4.27, 7.99], [2.4, 4.27, 8.01], [11.9, 4.27, 8.05], [7.15, 6.41, 8.69], [3.97, 6.4, 8.7], [10.32, 6.4, 8.76], [0.8, 6.4, 8.77], [5.56, 1.43, 9.42], [8.72, 1.43, 9.43], [2.4, 1.42, 9.45], [11.9, 1.4, 9.51], [7.12, 3.58, 10.08], [4.0, 3.57, 10.09], [10.3, 3.58, 10.12], [0.82, 3.58, 10.12], [5.55, 5.72, 10.69], [8.69, 5.71, 10.78], [2.44, 5.7, 10.84], [11.89, 5.64, 10.92], [7.11, 0.73, 11.66], [4.0, 0.71, 11.69], [10.13, 0.73, 11.66], [1.0, 0.73, 11.68], [5.56, 2.91, 12.17], [8.67, 2.9, 12.14], [2.44, 2.9, 12.15], [11.88, 2.93, 12.14], [6.92, 5.37, 12.94], [4.35, 5.37, 13.06], [9.37, 5.3, 13.3], [1.86, 5.28, 13.38], [11.93, 5.0, 13.72], [7.14, 2.95, 14.27], [3.93, 2.93, 14.28], [10.32, 2.81, 14.3], [0.78, 2.8, 14.3], [5.55, 0.6, 14.67], [8.68, 0.63, 14.69], [2.4, 0.65, 14.74], [11.87, 0.71, 15.0], [7.14, 5.64, 15.56], [3.9, 5.65, 15.63], [10.29, 5.68, 15.74], [0.78, 5.68, 15.77], [5.53, 3.52, 16.33], [8.72, 3.52, 16.34], [2.34, 3.52, 16.36], [11.88, 3.53, 16.41], [7.11, 1.37, 16.95], [3.94, 1.38, 16.98], [10.29, 1.38, 17.04], [0.78, 1.39, 17.05], [5.53, 6.37, 17.7], [8.69, 6.37, 17.74], [2.37, 6.37, 17.76], [11.87, 6.36, 17.81], [7.11, 4.23, 18.43], [3.95, 4.24, 18.45], [10.28, 4.23, 18.49], [0.78, 4.23, 18.51], [5.53, 2.1, 19.11], [8.69, 2.11, 19.14], [2.37, 2.11, 19.15], [11.87, 2.1, 19.18], [7.11, 7.07, 19.82], [3.94, 7.07, 19.84], [10.28, -0.01, 19.88], [0.78, -0.01, 19.9], [5.53, 4.96, 20.56], [8.69, 4.96, 20.58], [2.36, 4.96, 20.6], [11.87, 4.96, 20.62], [7.11, 2.83, 21.21], [3.94, 2.83, 21.24], [10.28, 2.83, 21.27], [0.78, 2.83, 21.3], [5.53, 0.69, 21.94], [8.7, 0.69, 21.97], [2.35, 0.69, 22.0], [11.86, 0.7, 22.02], [7.11, 5.67, 22.69], [3.94, 5.68, 22.7], [10.28, 5.69, 22.74], [0.77, 5.7, 22.77], [5.54, 3.52, 23.33], [8.68, 3.54, 23.35], [2.37, 3.54, 23.37], [11.86, 3.54, 23.39], [7.11, 1.38, 23.95], [3.96, 1.39, 23.99], [10.23, 1.41, 24.08], [0.78, 1.44, 24.18], [11.92, -0.11, 12.78]], "top_of_the_easiest_route_A": [[3.17, 1.64, 0.0], [10.77, 1.75, 0.14], [0.67, 1.76, 0.32], [5.54, 4.14, 1.03], [8.75, 4.18, 1.05], [2.37, 4.17, 1.06], [11.91, 4.21, 1.06], [7.13, 6.47, 1.43], [4.02, 6.43, 1.46], [10.3, 6.39, 1.52], [0.83, 6.36, 1.56], [5.5, 6.36, 24.9], [8.72, 6.39, 24.95], [2.32, 6.43, 25.01], [11.88, 6.47, 25.04], [7.11, 4.21, 25.4], [3.97, 4.17, 25.41], [10.26, 4.18, 25.42], [0.79, 4.14, 25.44], [5.67, 1.76, 26.15], [8.24, 1.75, 26.32], [5.56, 1.45, 2.29], [8.79, 1.42, 2.39], [2.38, 1.4, 2.48], [11.9, 1.38, 2.51], [7.16, 3.55, 3.08], [3.97, 3.55, 3.1], [10.34, 3.55, 3.11], [0.8, 3.54, 3.13], [5.56, 5.71, 3.7], [8.73, 5.7, 3.73], [2.4, 5.69, 3.76], [11.91, 5.69, 3.77], [7.14, 0.71, 4.44], [3.99, 0.71, 4.47], [10.31, 0.71, 4.49], [0.82, 0.7, 4.52], [5.56, 2.85, 5.18], [8.73, 2.85, 5.19], [2.4, 2.85, 5.23], [11.9, 2.85, 5.24], [7.14, 4.98, 5.85], [3.98, 4.98, 5.88], [10.32, 4.98, 5.87], [0.82, 4.98, 5.9], [5.55, 0.01, 6.57], [8.72, 0.02, 6.57], [2.4, 7.09, 6.62], [11.91, 7.1, 6.61], [7.14, 2.13, 7.29], [3.97, 2.13, 7.31], [10.31, 2.14, 7.31], [0.81, 2.13, 7.34], [5.55, 4.26, 7.98], [8.72, 4.26, 7.96], [2.39, 4.26, 8.02], [11.91, 4.27, 7.99], [7.13, 6.39, 8.66], [3.96, 6.39, 8.73], [10.31, 6.41, 8.68], [0.82, 6.4, 8.74], [5.53, 1.41, 9.41], [8.72, 1.43, 9.42], [2.39, 1.4, 9.5], [11.9, 1.42, 9.46], [7.15, 3.57, 10.08], [3.97, 3.54, 10.12], [10.3, 3.59, 10.09], [0.79, 3.56, 10.12], [5.58, 5.67, 10.78], [8.73, 5.74, 10.69], [2.38, 5.65, 10.92], [11.89, 5.71, 10.74], [7.0, 0.66, 11.43], [3.94, 0.63, 11.79], [10.42, 0.74, 11.58], [0.86, 0.68, 11.79], [5.55, 2.94, 12.16], [8.73, 3.02, 12.12], [2.37, 2.96, 12.2], [11.86, 2.95, 12.18], [7.57, 5.36, 13.07], [5.05, 5.43, 13.35], [10.15, 5.39, 12.94], [2.48, 5.34, 13.54], [12.66, 5.47, 13.24], [7.08, 3.02, 14.33], [3.95, 2.9, 14.3], [10.32, 2.94, 14.32], [0.8, 2.92, 14.3], [5.5, 0.68, 14.84], [8.8, 0.53, 14.97], [2.33, 0.73, 14.78], [11.85, 0.67, 14.72], [7.06, 5.66, 15.65], [3.94, 5.7, 15.76], [10.34, 5.61, 15.6], [0.79, 5.68, 15.73], [5.51, 3.55, 16.38], [8.7, 3.52, 16.37], [2.37, 3.55, 16.38], [11.89, 3.52, 16.37], [7.12, 1.38, 17.0], [3.94, 1.4, 17.03], [10.3, 1.37, 17.02], [0.78, 1.4, 17.02], [5.53, 6.38, 17.77], [8.71, 6.35, 17.76], [2.36, 6.39, 17.77], [11.87, 6.37, 17.76], [7.12, 4.24, 18.46], [3.94, 4.24, 18.5], [10.29, 4.23, 18.47], [0.78, 4.24, 18.5], [5.53, 2.11, 19.14], [8.71, 2.1, 19.15], [2.36, 2.11, 19.16], [11.87, 2.11, 19.16], [7.12, 7.07, 19.85], [3.94, 7.08, 19.88], [10.29, -0.01, 19.87], [0.77, -0.0, 19.9], [5.53, 4.96, 20.58], [8.7, 4.95, 20.59], [2.35, 4.96, 20.6], [11.87, 4.96, 20.61], [7.12, 2.83, 21.23], [3.94, 2.83, 21.26], [10.28, 2.83, 21.27], [0.77, 2.83, 21.29], [5.53, 0.69, 21.96], [8.71, 0.69, 21.97], [2.34, 0.7, 22.0], [11.86, 0.7, 22.02], [7.12, 5.67, 22.7], [3.94, 5.68, 22.72], [10.28, 5.69, 22.73], [0.77, 5.7, 22.77], [5.54, 3.52, 23.34], [8.68, 3.54, 23.36], [2.37, 3.54, 23.37], [11.86, 3.54, 23.38], [7.11, 1.38, 23.96], [3.95, 1.39, 23.99], [10.23, 1.41, 24.08], [0.78, 1.44, 24.18], [8.03, 1.25, 13.17]]}, "run_times": ["search for forms and paths on the learned potential PET-MAD, 21 runs (127 to 147 atoms): 2 to 1,377 s each on 8 vCPUs (AMD EPYC, Intel Xeon).", "search for forms and paths on the learned potential PET-MAD, 2 runs (145 to 147 atoms): 7,249 to 7,408 s each on 16 vCPUs (AMD EPYC).", "r²SCAN relaxations of forms, paths and saddles in the DFT code, 48 runs (128 to 147 atoms): 38 to 3,661 s each on 16 vCPUs (AMD EPYC, Intel Xeon).", "r²SCAN single point, with a search for lower electronic states, in the DFT code, 9 runs (129 to 147 atoms): 44 to 66 s each on one H100.", "PBEsol stresses of the perfect crystal, for its lattice, in the DFT code (1 atoms): 4 s on 16 vCPUs (AMD EPYC).", "PBEsol single point, with a search for lower electronic states, in the DFT code, 8 runs (129 to 147 atoms): 17 to 52 s each on one H100.", "RPBE stresses of the perfect crystal, for its lattice, in the DFT code (1 atoms): 5 s on 16 vCPUs (AMD EPYC).", "RPBE single point, with a search for lower electronic states, in the DFT code, 7 runs (146 to 147 atoms): 22 to 37 s each on one H100.", "r²SCAN single point, with a search for lower electronic states, in the DFT code, 15 runs (128 to 147 atoms): 372 to 3,957 s each on 16 vCPUs (AMD EPYC, Intel Xeon).", "r²SCAN single point, with a search for lower electronic states, in the DFT code, 2 runs (128 to 129 atoms): 40 to 42 s each on one H200.", "PBEsol single point, with a search for lower electronic states, in the DFT code, 2 runs (128 to 129 atoms): 18 to 19 s each on one H200.", "RPBE single point, with a search for lower electronic states, in the DFT code, 3 runs (128 to 129 atoms): 16 to 21 s each on one H200.", "r²SCAN relaxations of forms, paths and saddles in the DFT code, 5 runs (129 atoms): 147 to 1,610 s each on 8 vCPUs (AMD EPYC).", "r²SCAN relaxations of forms, paths and saddles in the DFT code, in which at least one calculation stopped for want of memory: 202 s on 8 vCPUs (AMD EPYC).", "PBEsol single point, with a search for lower electronic states, in the DFT code (128 atoms): 125 s on 16 vCPUs (AMD EPYC).", "RPBE single point, with a search for lower electronic states, in the DFT code (128 atoms): 130 s on 16 vCPUs (AMD EPYC)."]}